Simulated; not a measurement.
{"material": "amorphous Si₈₁Ta₁₄Y₅ oxide", "family": "silicate, aluminate and oxynitride glasses", "design": {"Al": 0, "Mg": 0, "Sr": 0, "La": 0, "Y": 5, "Sc": 0, "Ta": 14, "Ti": 0, "nitrogen": 0}, "nominal_atomic_percent": {"Si": 26.6, "Ta": 4.6, "Y": 1.64, "O": 67.16}, "method": "One small cell of this glass, which a learned potential quenched from the melt. r²SCAN in the DFT code relaxed the atoms without spin, in a cell whose volume the potential had set, and HSE06 was run on the result. A gap lies between a cell's highest filled and lowest empty levels at Γ, so tail and defect states count. The formation energy is from the elements' crystals and O₂ and N₂ molecules, with no correction. The quench is many orders of magnitude faster than any real melt's, and the glass has no hydrogen or pores, so a deposited film may be denser or lighter. This composition may crystallise or unmix when it is really melted.", "check_against_measurements": "None of these values has been checked against measurements.", "atoms_in_the_cell": {"O": 53, "Si": 22, "Ta": 3, "Y": 1}, "shows_crystalline_order": false, "formation_energy_ev_per_atom": -2.916, "r2scan_gap_ev": 4.242, "hse06_gap_ev": 5.433, "relaxation": {"converged": true, "steps": 8, "energy_change_ev": -0.117, "largest_force_left_ev_per_angstrom": 0.02}, "structure_from_the_learned_potential": {"cubic_cell_side_angstrom": 10.708, "positions_angstrom": {"O": [[10.361, 4.854, 2.186], [2.211, 0.752, 10.625], [1.714, 3.25, 9.358], [10.174, 8.012, 8.239], [6.44, 0.201, 10.236], [0.486, 6.663, 6.305], [2.958, 5.801, 10.496], [2.453, 8.404, 4.281], [8.988, 6.69, 10.156], [7.49, 10.381, 4.759], [0.245, 0.136, 1.554], [10.024, 0.474, 5.372], [6.533, 2.549, 0.563], [9.494, 5.465, 7.722], [7.108, 8.491, 10.379], [8.999, 1.917, 1.328], [3.68, 8.605, 6.584], [0.825, 3.953, 6.941], [2.632, 7.196, 1.992], [7.02, 2.017, 5.802], [5.913, 5.4, 3.742], [8.542, 4.236, 10.512], [0.62, 6.682, 3.685], [3.195, 2.723, 7.422], [5.007, 0.889, 4.532], [9.293, 2.514, 7.045], [10.107, 4.703, 4.988], [3.215, 5.858, 4.158], [8.19, 10.105, 1.568], [9.306, 8.71, 5.892], [9.107, 10.602, 10.177], [8.557, 6.157, 3.642], [7.025, 2.145, 8.544], [2.705, 5.395, 7.953], [5.094, 8.15, 8.738], [7.241, 6.047, 1.406], [3.471, 10.348, 8.479], [4.218, 5.081, 1.87], [4.575, 1.943, 9.597], [7.719, 3.856, 2.637], [6.515, 6.063, 9.69], [4.837, 7.423, 0.56], [1.529, 2.295, 4.967], [1.127, 9.159, 6.461], [1.161, 1.098, 7.716], [4.033, 3.357, 3.94], [0.651, 5.999, 9.491], [1.108, 2.628, 1.388], [6.978, 1.531, 3.029], [2.497, 7.89, 8.873], [2.749, 0.093, 5.349], [8.192, 0.128, 7.209], [2.664, 0.899, 2.581]], "Si": [[7.326, 5.403, 2.888], [2.199, 7.0, 3.548], [10.11, 5.593, 3.565], [2.186, 3.858, 7.927], [2.235, 6.345, 9.184], [4.365, 4.891, 3.488], [7.53, 2.48, 1.85], [3.71, 8.77, 8.19], [8.74, 10.228, 5.782], [7.847, 1.741, 7.202], [2.525, 9.245, 5.639], [9.93, 6.569, 8.886], [6.613, 1.048, 4.526], [3.701, 6.396, 1.076], [10.519, 5.188, 6.461], [7.809, 5.643, 10.634], [9.443, 0.348, 1.045], [7.649, 9.95, 10.698], [5.869, 7.529, 10.01], [10.619, 8.157, 6.682], [6.153, 1.76, 9.886], [1.569, 1.123, 1.365]], "Ta": [[2.855, 1.369, 8.95], [3.218, 1.583, 4.228], [0.266, 1.838, 6.315]], "Y": [[10.656, 3.971, 0.321]]}}, "structure_relaxed_by_dft": {"cubic_cell_side_angstrom": 10.708, "positions_angstrom": {"O": [[10.351, 4.897, 2.174], [2.223, 0.821, 10.636], [1.728, 3.211, 9.358], [10.149, 8.036, 8.227], [6.44, 0.172, 10.233], [0.501, 6.672, 6.319], [2.914, 5.803, 10.511], [2.461, 8.4, 4.283], [8.967, 6.684, 10.14], [7.498, 10.367, 4.752], [0.261, 0.125, 1.534], [10.03, 0.472, 5.38], [6.536, 2.515, 0.576], [9.485, 5.489, 7.698], [7.108, 8.476, 10.412], [9.019, 1.899, 1.335], [3.689, 8.612, 6.59], [0.833, 3.961, 6.948], [2.605, 7.192, 1.999], [7.033, 1.991, 5.813], [5.91, 5.38, 3.73], [8.519, 4.227, 10.493], [0.599, 6.7, 3.698], [3.203, 2.721, 7.433], [5.015, 0.914, 4.512], [9.31, 2.502, 7.049], [10.126, 4.714, 4.982], [3.209, 5.854, 4.152], [8.189, 10.096, 1.589], [9.325, 8.704, 5.866], [9.096, 10.594, 10.198], [8.54, 6.149, 3.644], [7.054, 2.124, 8.557], [2.716, 5.384, 7.98], [5.095, 8.181, 8.753], [7.228, 6.038, 1.394], [3.453, 10.348, 8.489], [4.216, 5.106, 1.859], [4.603, 1.916, 9.582], [7.733, 3.856, 2.621], [6.493, 6.068, 9.686], [4.806, 7.436, 0.551], [1.556, 2.318, 4.954], [1.139, 9.164, 6.469], [1.147, 1.105, 7.705], [4.001, 3.363, 3.88], [0.63, 6.007, 9.469], [1.093, 2.642, 1.447], [7.009, 1.526, 3.042], [2.496, 7.888, 8.864], [2.748, 0.082, 5.322], [8.215, 0.118, 7.203], [2.671, 0.906, 2.585]], "Si": [[7.318, 5.393, 2.876], [2.185, 6.994, 3.557], [10.095, 5.606, 3.558], [2.189, 3.858, 7.935], [2.216, 6.344, 9.187], [4.356, 4.897, 3.468], [7.551, 2.47, 1.851], [3.705, 8.772, 8.195], [8.741, 10.214, 5.777], [7.866, 1.731, 7.207], [2.535, 9.242, 5.639], [9.906, 6.58, 8.87], [6.625, 1.04, 4.528], [3.678, 6.409, 1.079], [10.525, 5.198, 6.46], [7.787, 5.629, 10.62], [9.444, 0.33, 1.06], [7.651, 9.935, 0.017], [5.858, 7.53, 10.023], [10.628, 8.163, 6.681], [6.187, 1.735, 9.895], [1.555, 1.15, 1.381]], "Ta": [[2.884, 1.394, 8.959], [3.227, 1.597, 4.225], [0.281, 1.827, 6.294]], "Y": [[10.649, 3.976, 0.338]]}}, "run_times": ["a learned potential's quench at 7 K/ps in LAMMPS, 4 melts to a run, 4 runs (399 to 402 atoms): 3,574 to 4,362 s each on 4 vCPUs (AMD EPYC).", "a learned potential's quench of 6 small cells in LAMMPS (82 atoms): 212 s on 4 vCPUs (AMD EPYC).", "r²SCAN relaxation, 6 runs (79 to 82 atoms): 26 to 124 s each on 16 vCPUs (AMD EPYC).", "r²SCAN single point, 6 runs (79 to 82 atoms): 6 to 8 s each on 16 vCPUs (AMD EPYC).", "HSE06 single point, 6 runs (79 to 82 atoms): 12 to 34 s each on 16 vCPUs (AMD EPYC, Intel Xeon)."]}